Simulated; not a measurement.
{"film": "amorphous Ga–Zn oxide (Ga:Zn = 2:1)", "defect": "an added N₂ molecule", "series": "N₂ molecules in amorphous Ga–Zn oxide (Ga:Zn = 2:1), from site to site", "method": "Plane-wave PAW DFT in our DFT code, at the one k-point (¼, ¼, ¼) and at the film's own fixed lattice. r²SCAN found the structures, with the middle of a smooth cutoff at 330 eV in the searches and then at 540 eV. HSE06, DD-PBE0 and HISS are single points at those structures, at 510 eV. DD-PBE0 has 1/ε∞ = 0.313 of exact exchange, by the film's calculated ε∞, and HISS is a double range-separated hybrid. An even number of electrons was relaxed without spin, and then tested for a lower magnetic state in r²SCAN, but not in the hybrids. \"HSE06, relaxed\" is no single point, but has each structure converged again in HSE06. At each charge DFT relaxed starting structures about the site. Where a first round of those gave a form of the wanted sort, with an even number of electrons, a learned potential proposed more. The lowest form of that sort was taken, which needn't be the lowest in the cell. Where hops were searched, it then settled, step by step, into any lower minimum that it reaches with its charge kept, either over less than 0.2 eV or, if that minimum is no hop away, by a way no higher than its lowest hop. The film wasn't annealed about it. Only whole, neutral N₂ was searched. The first starts lay within about 3.5 Å of the chosen O, and were followed wherever they relaxed to. No dispersion correction was added, which would lower a molecule's energy in the film. Its turning and rattling are treated as harmonic vibrations, which is crude in a wide void. A formation energy counts from the free molecule at rest. The edges are from a 2×2×2 mesh through Γ. Electrons that spread over more than a quarter of the atoms are the band's, and give no value. Atoms' charges and spins, lengths and harmonic wavenumbers are r²SCAN's, the last with all but the defect's own atoms held. A free energy adds the ideal gases, those atoms' modes and an O₂'s spin states, less the chosen O's three modes for each O of the film that those atoms include or replace, and no other change in the film's vibrations or edges. To see whether the glass itself had relaxed, each of r²SCAN's forms was undone and relaxed, which can miss a gain. A form one hop away wasn't, and may include one. It's the end of a hop that was recorded, and others may end lower. In, Ga and Zn count as bonded to O, F or N within 2.65, 2.35 and 2.5 Å, and to Cl within 0.35 more. Two anions are bonded within 2.1 Å, or 2.3 with Cl. A metal's count of O leaves out an added O₂. Its bond to O is broken or made if it passes that length by 0.15 Å on both sides. Coordinates are in Å from the middle of the defect's anions, or from the O that has most of a lone hole, as are a form's distances to the chosen site and to other forms. The film's change leaves out any atom that is added or taken out, with its bonds.", "film's_making": "The film is modelled by 8 cubic, periodic and stoichiometric cells of 168 atoms, with no surface and no hydrogen of their own. A learned potential cooled each from a melt, at 10 K/ps from 1,900 to 700 K, at no pressure. r²SCAN relaxed the cells to zero pressure, though a cube keeps a shear stress of about 1 GPa, and aged them: it put a vacancy (neutral, and +2) or a proton at each O, or a hydride beside each metal atom, relaxed, undid that and relaxed again, and kept any form that was over 0.04 eV lower with no O–O or metal–metal bond. A wider search can still find lower ones. A sputtered or ALD film isn't made so, and its structure may differ.", "known_errors": "At 30 sites of ten such defects in three compositions, r²SCAN's search was repeated with up to twice the starts and other random shakes. Of their 55 forms, 51 kept their energy within 0.05 eV. The other four differed by 0.3 to 0.5 eV (20 to 35% of r²SCAN's mean gap), two each way, so a search can miss a lower form. In cells four times as large, relaxed again in r²SCAN at the lower cutoff and with no new search, 55 formation energies moved by 0.13 eV, and 39 levels by 0.12 (root mean squares; both about 9% of that gap). Those of charged added O, of two holes and of two trapped electrons moved by up to 0.5. At the same structures, 16 r²SCAN levels differed in VASP by 0.04 eV, and 47 formation energies by 0.08 (root mean squares; 3 and 6% of that gap).", "lab_check": "No energy or level of this defect in an amorphous film was compared with a measurement, so those and their trends with composition are unchecked.", "cell": {"atoms": "Ga48 Zn24 O96", "side_Å": 12.9, "film's_density_g/cm³": 5.08}, "site": "cell 7, site 84, an O that was chosen beside its cell's widest void", "cell's_gap_eV": {"r²SCAN": 1.65, "HSE06": 2.89, "DD-PBE0": 4.23, "HISS": 3.79, "HSE06, relaxed": 2.83}, "charges": [{"charge": "0", "starting_structures": "27", "it_is": "an N₂ molecule", "bonds": ["N–N at 1.093 Å"], "its_anions": [{"atom": "N", "its_metals_(and_how_many_O_each_has)": "none", "Bader_charge_e": -0.02}, {"atom": "N", "its_metals_(and_how_many_O_each_has)": "none", "Bader_charge_e": -0.03}], "from_the_chosen_site_Å": 2.35, "film's_change": {"furthest_move": "Zn by 0.54 Å", "move_over_0.5_Å": "1 Zn and 1 O", "bonds_broken": "1 Zn–O", "bonds_made": "1 Zn–O"}, "atoms_within_3.5_Å_xyz": "N -0.28 -0.44 0.17; N 0.28 0.44 -0.17; O -0.27 -0.63 -2.75; O 1.48 -1.64 1.95; O -1.35 0.83 2.63; O -2.88 -0.25 -1.14; Ga -1.19 2.42 1.56; O -2.23 2.33 0.09; O 2.44 1.37 1.71; Ga 2.82 -0.43 1.71; Ga -0.21 -2.36 -2.33; Ga 1.61 -2.88 0.51; O 0.44 3.12 1.14; O 1.34 -2.77 -1.31; O 3.17 -1.10 0.05; Zn -1.87 0.43 -2.80; Ga 2.04 2.73 0.40", "its_own_atoms'_wavenumbers_cm⁻¹": [2412, 182, 166, 130, 117, 105], "formation_energy_eV": {"r²SCAN": 0.28, "HSE06": 0.6, "DD-PBE0": 0.53, "HISS": 0.41, "HSE06, relaxed": 0.63}, "to_add_for_a_free_energy_eV": {"against": "1 bar of N₂"}}], "note_on_the_runs": "A run of rough relaxations has up to four, with the time of all and the steps of the longest.", "run_times": ["rough r²SCAN relaxations of a search, in our DFT code, 8 runs (168 to 170 atoms): 82 to 2,278 s each on 4 vCPUs (AMD EPYC, Intel Xeon).", "relaxations with a learned potential, and not DFT (170 atoms): 8 s on one shared H100.", "r²SCAN relaxation and single point, in our DFT code (170 atoms): 383 s on 8 vCPUs (Intel Xeon).", "single points in HSE06, DD-PBE0, HISS, with the search for lower states, in our DFT code (170 atoms): 38 s on one H100.", "HSE06 relaxation and single point, in our DFT code (170 atoms): 22 s on one H100.", "r²SCAN force constants by finite differences, in our DFT code, 2 runs (168 to 170 atoms): 245 to 319 s each on 8 vCPUs (AMD EPYC).", "the molecule N₂ in each method, with its modes, in our DFT code (2 atoms): 212 s on 8 vCPUs (Intel Xeon).", "rough r²SCAN relaxations of a search, in our DFT code (168 atoms): 8 s on one H200.", "r²SCAN relaxation and single point, in our DFT code (168 atoms): 11 s on one H200.", "single points in HSE06, DD-PBE0, HISS, with the search for lower states, in our DFT code (168 atoms): 35 s on one H200.", "HSE06 relaxation and single point, in our DFT code (168 atoms): 19 s on one H200.", "single points in r²SCAN, HSE06, DD-PBE0, HISS, with the search for lower states, in our DFT code (168 atoms): 110 s on one H200.", "single points in HSE06, with the search for lower states, in our DFT code (168 atoms): 32 s on one H200."]}